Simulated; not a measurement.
{"series": "Ordered monolayers: R = 1H,1H,2H,2H-perfluorohexyl; α-quartz SiO₂(0001) with 9.7 geminal silanols per nm²; 2.44 molecules per nm²", "what_changes": "the head", "about": "These values are gathered from the members' own records, and the series may have further members that aren't given here. A pair of members is compared in the methods that have both. The methods disagree on it if two put it in opposite orders, each by more than any stated margin, and it's otherwise too close to tell if one is within that margin. Signs are counted likewise. A percentage is null where the mean size is within the margin. Agreement between methods doesn't show that they're right.", "quantities": [{"quantity": "the energy of the equation, per molecule, in eV", "methods_and_checks": ["Plane-wave PAW DFT in VASP 6.6.1, at 0 K with no vibrations. rev-vdW-DF2 relaxed the structures, and r²SCAN+rVV10, optB88-vdW and BEEF-vdW are single points on those. These calculations missed our marks against measured monolayers, as their changes of work function are off by 69 to 87%, mostly too negative, and their energies are unchecked. A second, harder search of 55 random layers found a packing over 0.1 eV lower for 3 of them, by up to 0.3 eV (16%). It moved their changes of work function, which depend strongly on the packing, by about 0.14 eV (12%) on average, and by up to 1.6 eV."], "members": [{"member": "O–H* + R–Si(OH)₃ → O–Si(OH)₂R* + H₂O", "rev-vdW-DF2": -0.86, "r²SCAN+rVV10": -1.0, "optB88-vdW": -1.24, "BEEF-vdW": -0.72}, {"member": "O–H* + R–SiMe₂(NMe₂) → O–SiMe₂R* + HNMe₂", "rev-vdW-DF2": -0.83, "r²SCAN+rVV10": -0.96, "optB88-vdW": -1.22, "BEEF-vdW": -0.88}], "agreement": {"margin": 0.1, "all methods": {"on_each_member's_sign": {"agree": 2, "disagree": 0}, "on_each_pair's_order": {"agree": 0, "disagree": 0, "too_close_to_tell": 1}}, "r²SCAN+rVV10 against rev-vdW-DF2": {"on_each_member's_sign": {"agree": 2, "disagree": 0}, "on_each_pair's_order": {"agree": 0, "disagree": 0, "too_close_to_tell": 1}, "mean_difference": -0.135, "mean_absolute_difference_as_percent_of_the_mean_size": 16.0, "mean_absolute_difference_in_changes_between_members_as_percent_of_their_mean_size": null}, "optB88-vdW against rev-vdW-DF2": {"on_each_member's_sign": {"agree": 2, "disagree": 0}, "on_each_pair's_order": {"agree": 0, "disagree": 0, "too_close_to_tell": 1}, "mean_difference": -0.385, "mean_absolute_difference_as_percent_of_the_mean_size": 45.6, "mean_absolute_difference_in_changes_between_members_as_percent_of_their_mean_size": null}, "BEEF-vdW against rev-vdW-DF2": {"on_each_member's_sign": {"agree": 2, "disagree": 0}, "on_each_pair's_order": {"agree": 0, "disagree": 0, "too_close_to_tell": 1}, "mean_difference": 0.045, "mean_absolute_difference_as_percent_of_the_mean_size": 11.2, "mean_absolute_difference_in_changes_between_members_as_percent_of_their_mean_size": null}}}, {"quantity": "the change of work function, in eV", "methods_and_checks": ["Plane-wave PAW DFT in VASP 6.6.1, at 0 K with no vibrations. rev-vdW-DF2 relaxed the structures, and r²SCAN+rVV10, optB88-vdW and BEEF-vdW are single points on those. These calculations missed our marks against measured monolayers, as their changes of work function are off by 69 to 87%, mostly too negative, and their energies are unchecked. A second, harder search of 55 random layers found a packing over 0.1 eV lower for 3 of them, by up to 0.3 eV (16%). It moved their changes of work function, which depend strongly on the packing, by about 0.14 eV (12%) on average, and by up to 1.6 eV."], "members": [{"member": "O–H* + R–Si(OH)₃ → O–Si(OH)₂R* + H₂O", "rev-vdW-DF2": 1.0, "r²SCAN+rVV10": 1.03, "optB88-vdW": 1.0, "BEEF-vdW": 1.0}, {"member": "O–H* + R–SiMe₂(NMe₂) → O–SiMe₂R* + HNMe₂", "rev-vdW-DF2": -0.03, "r²SCAN+rVV10": -0.01, "optB88-vdW": -0.02, "BEEF-vdW": 0.0}], "agreement": {"margin": 0.3, "all methods": {"on_each_member's_sign": {"agree": 1, "disagree": 0, "too_close_to_tell": 1}, "on_each_pair's_order": {"agree": 1, "disagree": 0}}, "r²SCAN+rVV10 against rev-vdW-DF2": {"on_each_member's_sign": {"agree": 1, "disagree": 0, "too_close_to_tell": 1}, "on_each_pair's_order": {"agree": 1, "disagree": 0}, "mean_difference": 0.025, "mean_absolute_difference_as_percent_of_the_mean_size": 4.9, "mean_absolute_difference_in_changes_between_members_as_percent_of_their_mean_size": 1.0}, "optB88-vdW against rev-vdW-DF2": {"on_each_member's_sign": {"agree": 1, "disagree": 0, "too_close_to_tell": 1}, "on_each_pair's_order": {"agree": 1, "disagree": 0}, "mean_difference": 0.005, "mean_absolute_difference_as_percent_of_the_mean_size": 1.0, "mean_absolute_difference_in_changes_between_members_as_percent_of_their_mean_size": 1.0}, "BEEF-vdW against rev-vdW-DF2": {"on_each_member's_sign": {"agree": 1, "disagree": 0, "too_close_to_tell": 1}, "on_each_pair's_order": {"agree": 1, "disagree": 0}, "mean_difference": 0.015, "mean_absolute_difference_as_percent_of_the_mean_size": 2.9, "mean_absolute_difference_in_changes_between_members_as_percent_of_their_mean_size": 2.9}}}]}